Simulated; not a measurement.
{"formula": "Ca3ReH7", "space_group": "P6_3/mmc", "property": "effective masses", "method": {"name": "r²SCAN without spin–orbit coupling or phonons, as the bare bands' conductivity masses, averaged over each edge's carriers at 300 K", "program": "The DFT code and BoltzTraP2 26.3.1", "known_error": "We have no test on bands as narrow as its holes', whose masses depend strongly on the functional, and whose real carriers often hop as small polarons, while in our tests the electrons' masses of 12 semiconductors were 8% off HSE06's."}, "notes": ["A carrier's mass is the harmonic mean over directions.", "The distance to the next band is the least at one k-point, among the states within 0.1 eV of the edge.", "Spin–orbit coupling on its heavy atoms can change the masses markedly.", "The remaining notes are on the crystal's structure and ground state.", "The gap in r²SCAN is typically 20 to 30% too narrow, by our tests.", "With spin–orbit coupling a gap in r²SCAN is usually too narrow, so it needn't be nearer the real one than the gap without."], "caution": "Some of these results are doubtful; see the notes after them.", "structure": {"cell": {"a": 5.201, "c": 12.107}, "sites": [["Ca", "2b", 0, 0, 0.25], ["Ca", "4f", "1/3", "2/3", 0.0639], ["Re", "2a", 0, 0, 0], ["H", "2c", "1/3", "2/3", 0.25], ["H", "12k", 0.1588, 0.3176, 0.5879]], "relaxed_in": "r²SCAN", "starting_structure": "a guess, made by putting other elements into another crystal's structure, and relaxing or resizing it with learned potentials"}, "values": {"electron_mass_mₑ": 1.0, "electron_masses_by_direction_mₑ": {"in the ab plane": 1.2, "along c": 0.76}, "electron_density_of_states_mass_mₑ": 2.3, "effective_density_of_conduction_states_at_300_K_per_cm3": 8.6e+19, "conduction_bottom_at": "M", "distance_to_the_next_conduction_band_eV": 0.44, "hole_mass_mₑ": 3.2, "hole_masses_by_direction_mₑ": {"in the ab plane": 21, "along c": 1.2}, "hole_density_of_states_mass_mₑ": 12, "effective_density_of_valence_states_at_300_K_per_cm3": 1e+21, "valence_top_at": "M", "distance_to_the_next_valence_band_eV": 0.0}, "ground_state": {"method": "r²SCAN", "program": "dft", "energy_above_hull_meV_per_atom": 0, "magnetic_order": "none"}, "notes_on_the_results": {"notes": ["With spin–orbit coupling the valence top is at Γ, so the holes' masses may differ from these.", "The interpolation failed our checks on a uniform k-mesh of 256 points, so these masses are from one of 605, with any finer points near the band edges."]}, "run_times": {"this_property": ["r²SCAN single point with band energies (22 atoms, 50 k-points, bands at 30 k-points): 20 s on 4 vCPUs (Intel Xeon).", "r²SCAN single point with band energies, 10 runs (22 atoms, 50 k-points): from 9 s (bands at 148 k-points) to 35 s (bands at 726 k-points) on 16 vCPUs (Intel Xeon), summing to 3.0 min.", "BoltzTraP2, band interpolation and Boltzmann transport (22 atoms, 8 bands, 396 irreducible k-points): 8 s on 4 vCPUs (AMD EPYC).", "BoltzTraP2, band interpolation and Boltzmann transport (22 atoms, 8 bands, 1,472 irreducible k-points): 1.7 min on 32 vCPUs (AMD EPYC).", "Together these used 1.7 vCPU-hours."]}}